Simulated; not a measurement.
{"subject": "Segregation of Al to the Σ9 (221)[1-10] symmetric tilt boundary of Rh (fcc)", "series": ["Guests at the Σ9 (221)[1-10] symmetric tilt boundary of Rh (fcc), in which the guest changes", "Al at the grain boundaries of Rh (fcc), in which the boundary changes", "Al at the Σ9 (221)[1-10] symmetric tilt boundary of fcc metals, in which the host changes"], "method": "Plane-wave PAW r²SCAN, at a cutoff of 450 eV, with no spin–orbit coupling, zero-point energy or entropy. The periodic cell has 152 sites and one guest for every 0.87 nm² of the boundary, 9.7 Å from its images. Its size is fixed, and its second boundary, whose atoms are held, is 12.3 Å away. The learned potential PET-MAD proposed forms at the boundary from 21 starts. r²SCAN relaxed 6 of those forms, mostly the likeliest to be lowest. The perfect crystal, in a cell of 108 sites, was searched likewise. The starts had the guest both on sites and in holes, and an atom that it replaces goes to the perfect crystal. A guest beside a vacancy wasn't tried, and a large one may lie lower there. Relaxations ran to 0.015 eV/Å, looser than the program's default, on 4 k-points with a Gaussian smearing of 0.25 eV. Each energy is a single point on 28 k-points, at a smearing of 0.15 eV, with a search for lower electronic states, extrapolated to no smearing. In those the program solves a few k-points and interpolates to the rest, which isn't its default, and the search's trials take a coarser mesh. The other cells' meshes are about as dense. The other methods are such single points on r²SCAN's lowest structures, scaled to their own volume of Rh: PBEsol (360 eV, lengths × 0.9943) and RPBE (360 eV, lengths × 1.0142). Neighbours are an element's atoms up to 1.25 times as far as its nearest. A segregation energy is a form's energy less that of the guest's lowest form in the perfect crystal, so a negative one means that the boundary binds it. Whether the guest would dissolve or precipitate isn't tested.", "known_errors": "In our tests on 14 cases in metals, twice the area moved the lowest segregation energy by 0.04 eV on average (6% of the mean size, and at most 0.20 eV), and the change in the work of separation by 0.05 eV on average (5% of the mean size, and at most 0.39 eV). Harder searches on other potentials found a form over 0.05 eV lower, in the bulk or at the boundary, in none of 40 random cases, and on the faces in 1 of 40.", "lab_check": "This sort missed its lab check, of segregation energies in metals. Differences between guests' enthalpies in one metal were off by 0.43 eV, or 139% of their measured size. The median of three of our higher-energy boundaries stood for a polycrystal. Ours is the lowest site's energy at 0 K, while a measurement is made hot, and averages over many sites.", "clean_boundary": {"method": "r²SCAN", "crystal": "fcc", "sigma": 9, "disorientation_deg": 38.94, "energy_J_m2": 1.179, "excess_volume_A": 0.27, "work_of_separation_J_m2": 3.84, "roomiest_hole_radius_A": 2.08, "roomiest_hole_radius_in_the_bulk_A": 1.9, "repeat_in_coincidence_cells": 1, "found_by": "A search of 1,850 trials on interatomic potentials, ranked by the learned PET-MAD, varied the grains' slide, the boundary's number of atoms and its repeat, at the crystal's composition. r²SCAN relaxed the lowest candidates, and this is the lowest of those that ended soundly, or the simplest that ties with it."}, "in_the_perfect_crystal": [{"form": "in place of Rh", "r²SCAN": {"site_without_the_guest": {"neighbours": "12 Rh at a mean 2.69 Å", "Voronoi_volume_A3": 13.7}, "guest_to_neighbours_A": {"Rh": [2.68, 2.68, 2.68, 2.68, 2.68, 2.68, 2.68, 2.68, 2.68, 2.68, 2.68, 2.68]}, "guest_Voronoi_volume_A3": 13.6, "largest_move_of_the_host_A": 0.01, "guest_Bader_charge_e": 2.13}}], "at_the_boundary": [{"form": "in place of Rh, 3.6 Å from the plane", "such_places_per_nm2": 9.23, "r²SCAN": {"site_without_the_guest": {"neighbours": "12 Rh at a mean 2.69 Å", "Voronoi_volume_A3": 13.8}, "guest_to_neighbours_A": {"Rh": [2.63, 2.66, 2.66, 2.67, 2.67, 2.67, 2.67, 2.69, 2.69, 2.73, 2.74, 2.74]}, "guest_Voronoi_volume_A3": 13.7, "largest_move_of_the_host_A": 0.02, "guest_Bader_charge_e": 2.13, "segregation_energy_eV": -0.09}}, {"form": "in place of Rh, 3.0 Å from the plane (the tightest site)", "such_places_per_nm2": 9.23, "r²SCAN": {"site_without_the_guest": {"neighbours": "12 Rh at a mean 2.68 Å", "Voronoi_volume_A3": 13.6}, "guest_to_neighbours_A": {"Rh": [2.61, 2.62, 2.66, 2.66, 2.66, 2.66, 2.68, 2.68, 2.68, 2.69, 2.71, 2.71]}, "guest_Voronoi_volume_A3": 13.4, "largest_move_of_the_host_A": 0.03, "guest_Bader_charge_e": 2.14, "segregation_energy_eV": 0.01}}, {"form": "in place of Rh, 0.6 Å from the plane", "such_places_per_nm2": 9.23, "r²SCAN": {"site_without_the_guest": {"neighbours": "10 Rh at a mean 2.63 Å", "Voronoi_volume_A3": 14.1}, "guest_to_neighbours_A": {"Rh": [2.47, 2.56, 2.56, 2.59, 2.6, 2.61, 2.63, 2.63, 2.71, 2.72]}, "guest_Voronoi_volume_A3": 13.7, "largest_move_of_the_host_A": 0.09, "guest_Bader_charge_e": 2.08, "segregation_energy_eV": 0.02}}, {"form": "in place of Rh, 1.7 Å from the plane", "such_places_per_nm2": 9.23, "r²SCAN": {"site_without_the_guest": {"neighbours": "12 Rh at a mean 2.74 Å", "Voronoi_volume_A3": 14.6}, "guest_to_neighbours_A": {"Rh": [2.63, 2.63, 2.64, 2.64, 2.69, 2.69, 2.69, 2.69, 2.69, 2.78, 2.78]}, "guest_Voronoi_volume_A3": 14.5, "largest_move_of_the_host_A": 0.03, "guest_Bader_charge_e": 2.04, "segregation_energy_eV": 0.03}}, {"form": "in place of Rh, 1.1 Å from the plane (the roomiest site)", "such_places_per_nm2": 9.23, "r²SCAN": {"site_without_the_guest": {"neighbours": "10 Rh at a mean 2.66 Å", "Voronoi_volume_A3": 14.9}, "guest_to_neighbours_A": {"Rh": [2.49, 2.57, 2.57, 2.66, 2.66, 2.66, 2.69, 2.69, 2.77, 2.77]}, "guest_Voronoi_volume_A3": 14.7, "largest_move_of_the_host_A": 0.03, "guest_Bader_charge_e": 2.05, "segregation_energy_eV": 0.07}}, {"form": "in place of Rh, 2.4 Å from the plane", "such_places_per_nm2": 9.23, "r²SCAN": {"site_without_the_guest": {"neighbours": "11 Rh at a mean 2.67 Å", "Voronoi_volume_A3": 14.4}, "guest_to_neighbours_A": {"Rh": [2.62, 2.62, 2.62, 2.62, 2.68, 2.68, 2.71, 2.71, 2.71, 2.72, 2.73]}, "guest_Voronoi_volume_A3": 14.4, "largest_move_of_the_host_A": 0.03, "guest_Bader_charge_e": 2.07, "segregation_energy_eV": 0.08}}], "lowest_form": {"segregation_energy_eV": {"r²SCAN": -0.09, "PBEsol": -0.08, "RPBE": -0.08}, "agreement": "The methods agree on the sign. In r²SCAN, PBEsol and RPBE the boundary binds the guest. They span 0.01 eV, or 11% of the largest."}, "cohesion": {"method": "The cell is parted at the weakest cut that was found for the clean boundary (others may be as weak) by 13 Å of vacuum, with a dipole correction, and relaxed. The change in the work of separation is the guest's energy on the faces less that in its lowest form at the boundary (Rice and Wang's measure), so a positive one strengthens it and a negative one embrittles it. This is ideal brittle parting, with no plasticity, and it matters only as far as the guest gathers there. r²SCAN relaxed 4 of the potential's forms on the faces.", "lab_check": "This sort passed its lab check, of the sign of a guest's effect on cohesion in metals. Most of those measurements are loose, and the size of the change is unchecked.", "doubts": ["Some of these results are doubtful; see the notes after them."], "with_the_guest_in_its_lowest_form_on_or_just_under_either_face": {"form": "in place of Rh, in the outermost plane of a face", "r²SCAN": {"site_without_the_guest": {"neighbours": "7 Rh at a mean 2.64 Å"}, "guest_to_neighbours_A": {"Rh": [2.54, 2.59, 2.59, 2.6, 2.61, 2.67, 2.68]}, "largest_move_of_the_host_A": 0.05, "guest_Bader_charge_e": 1.65, "change_in_work_function_eV": -0.03, "segregation_energy_eV": -0.39}, "change_in_work_of_separation_eV_per_guest": {"r²SCAN": -0.29, "PBEsol": -0.44, "RPBE": -0.17}, "at_this_coverage": {"r²SCAN": {"J_m2": -0.05, "percent_of_the_clean_work": -1.4}}, "agreement": "The methods agree on the sign. In r²SCAN, PBEsol and RPBE it lowers the work of separation of the boundary. They span 0.27 eV, or 61% of the largest."}, "with_the_guest_left_where_that_cut_finds_it": "That cut misses the guest, which stays 3.0 Å under a face.", "notes_on_the_results": {"doubts": ["In r²SCAN, on the faces, the cell without the guest is magnetic, which may be an artefact."]}}, "structure": {"about": "The lowest form at the boundary, relaxed in r²SCAN, in Å, from the guest outwards. The boundary is normal to z.", "cell": [[5.375, 8.062, 0.0], [-5.375, 8.062, 0.0], [0.0, 0.0, 24.61]], "atoms": "Al 0.00 0.00 0.00; Rh 0.00 0.97 2.44; Rh -1.34 -2.19 -0.70; Rh 1.34 -2.19 -0.70; Rh 1.34 -1.37 1.86; Rh 1.34 2.25 0.53; Rh -1.34 -1.37 1.87; Rh -1.34 2.25 0.53; Rh -2.69 0.01 -0.06; Rh 2.69 0.01 -0.06; Rh 0.00 -0.85 -2.59; Rh 1.34 1.35 -1.96; Rh -1.34 1.35 -1.96; Rh 0.00 -3.54 1.18; Rh -2.68 0.98 2.44; Rh 2.68 0.98 2.44; Rh 2.68 -0.86 -2.60; Rh -2.68 -0.86 -2.60; Rh 0.00 3.61 -1.35; Rh 0.00 -0.90 4.09; Rh 1.34 3.14 3.00; Rh -1.34 3.14 3.00; Rh -2.68 -3.54 1.18; Rh 2.68 -3.54 1.18; Rh 0.00 -4.44 -1.35; Rh 4.03 -1.37 1.87; Rh -4.03 -1.37 1.87; Rh -1.34 -3.08 -3.24; Rh 0.00 4.52 1.17; Rh 1.34 -3.08 -3.24; Rh 4.03 1.35 -1.97; Rh -4.03 1.35 -1.97; Rh 2.68 3.60 -1.36; Rh -2.68 3.60 -1.36; Rh 0.00 2.71 -3.85; Rh 1.34 0.48 -4.51; Rh -1.34 0.48 -4.51; Rh 2.69 -0.89 4.09; Rh -2.69 -0.89 4.10; Rh 2.69 2.72 -3.86; Rh -2.69 2.72 -3.86; Rh 0.00 -1.75 -5.16; Rh -1.34 -3.05 4.64; Rh 1.34 -3.05 4.64; Rh 0.00 2.68 5.23; Rh 1.34 -4.93 3.00; Rh -1.35 -4.93 3.00; Rh -1.35 -5.80 0.53; Rh 1.35 -5.80 0.53; Rh 1.35 5.85 -0.70; Rh -1.35 5.85 -0.70; Rh 2.69 -1.75 -5.15; Rh -2.69 -1.75 -5.15; Rh 4.03 0.48 -4.51; Rh -4.03 0.48 -4.51; Rh 1.34 0.49 5.91; Rh -1.34 0.49 5.91; Rh 1.35 4.97 -3.24; Rh -1.35 4.97 -3.24; Rh 2.68 2.67 5.22; Rh -2.69 2.67 5.22; Rh 0.00 -5.34 -3.85; Rh 0.00 1.82 -6.39; Rh 0.00 -1.76 6.56; Rh 1.34 5.01 4.64; Rh -1.34 5.01 4.64; Rh -1.35 -4.00 -5.74; Rh 1.35 -4.00 -5.74; Rh 1.34 4.07 -5.75; Rh -1.34 4.07 -5.75; Rh 4.03 0.49 5.91; Rh 2.69 1.81 -6.40; Rh -2.69 1.81 -6.40; Rh -4.03 0.49 5.91; Rh -1.34 -0.37 -7.07; Rh 1.34 -0.37 -7.07; Rh 2.69 -1.76 6.56; Rh -2.69 -1.76 6.56; Rh 0.00 -7.09 2.44; Rh 0.00 -5.39 5.22; Rh 0.00 7.20 -2.60; Rh 0.00 1.83 7.79; Rh 0.00 -8.05 -0.06; Rh 0.00 -2.70 -7.66; Rh 0.00 6.32 -5.15; Rh -4.03 -0.37 -7.07; Rh 4.03 -0.37 -7.07; Rh 0.00 7.17 4.09; Rh -1.34 -4.01 7.16; Rh 1.34 -4.01 7.16; Rh 1.34 4.05 7.16; Rh -1.35 4.05 7.16; Rh 2.69 1.83 7.79; Rh -2.69 1.83 7.79; Rh -2.69 -2.70 -7.66; Rh 2.69 -2.70 -7.66; Rh 1.34 -0.41 8.45; Rh -1.34 -0.41 8.45; Rh -1.34 3.20 -8.21; Rh 1.34 3.20 -8.21; Rh 0.00 -6.25 -6.39; Rh 0.00 6.30 6.56; Rh 0.00 -0.83 -9.30; Rh 0.00 5.36 -7.66; Rh 4.03 -0.41 8.45; Rh -4.03 -0.41 8.45; Rh 0.00 -2.67 9.06; Rh -1.34 -4.86 -8.21; Rh 1.34 -4.86 -8.21; Rh -2.69 -0.83 -9.30; Rh 2.69 -0.83 -9.30; Rh 2.69 -2.68 9.06; Rh -2.69 -2.68 9.06; Rh 0.00 -6.24 7.79; Rh -1.34 1.33 -9.86; Rh 1.34 1.33 -9.86; Rh 1.34 3.17 9.70; Rh -1.34 3.17 9.70; Rh 0.00 0.95 10.33; Rh 0.00 5.39 9.06; Rh 2.69 0.95 10.33; Rh -2.69 0.95 10.33; Rh -4.03 1.33 -9.86; Rh 4.03 1.33 -9.86; Rh -1.35 -4.89 9.70; Rh 1.34 -4.89 9.70; Rh 0.00 3.66 -10.44; Rh 1.34 -1.31 10.95; Rh -1.35 -1.31 10.95; Rh 0.00 -4.40 -10.44; Rh -2.69 3.66 -10.44; Rh 2.69 3.66 -10.44; Rh 1.34 -2.21 -11.12; Rh -1.34 -2.21 -11.12; Rh 4.03 -1.31 10.95; Rh -4.03 -1.31 10.95; Rh 0.00 0.04 -11.77; Rh 0.00 7.23 -9.30; Rh 2.69 0.04 -11.77; Rh -2.69 0.04 -11.77; Rh 0.00 -3.55 11.61; Rh 2.69 -3.55 11.61; Rh -2.69 -3.55 11.61; Rh 0.00 4.51 11.61; Rh 1.34 2.29 12.24; Rh -1.34 2.29 12.24; Rh 0.00 -7.11 10.33; Rh 1.34 5.85 -11.12; Rh -1.35 5.85 -11.12; Rh 1.34 -5.78 12.24; Rh -1.34 -5.78 12.24; Rh 0.00 -8.02 -11.77"}, "run_times": ["relaxations with the learned potential PET-MAD, which propose the guest's sites, 3 runs (108 to 152 atoms): 85 to 169 s each on 16 vCPUs (AMD EPYC, Intel Xeon).", "r²SCAN relaxation, 11 runs (108 to 152 atoms): 100 to 468 s each on 8 vCPUs (AMD EPYC, Intel Xeon).", "r²SCAN single point, with a search for lower electronic states, in the DFT code, 5 runs (108 to 152 atoms): 33 to 69 s each on one H200.", "r²SCAN single point, with a search for lower electronic states, in the DFT code, 8 runs (108 to 152 atoms): 384 to 1,878 s each on 16 vCPUs (AMD EPYC, Intel Xeon).", "PBEsol stresses of the perfect crystal, for its lattice, in the DFT code (1 atoms): 6 s on 16 vCPUs (AMD EPYC).", "PBEsol single point, with a search for lower electronic states, in the DFT code, 2 runs (108 atoms): 144 to 187 s each on 8 vCPUs (AMD EPYC).", "RPBE stresses of the perfect crystal, for its lattice, in the DFT code (1 atoms): 5 s on 16 vCPUs (AMD EPYC).", "RPBE single point, with a search for lower electronic states, in the DFT code, 2 runs (108 atoms): 247 to 301 s each on 8 vCPUs (AMD EPYC).", "PBEsol single point, with a search for lower electronic states, in the DFT code, 5 runs (152 atoms): 22 to 29 s each on one H200.", "RPBE single point, with a search for lower electronic states, in the DFT code, 5 runs (152 atoms): 24 to 28 s each on one H200.", "r²SCAN relaxation, 6 runs (152 atoms): 29 to 36 s each on one H200.", "r²SCAN relaxation, in which at least one calculation stopped for want of memory: 641 s on 16 vCPUs (AMD EPYC)."]}